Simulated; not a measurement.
{"formula": "Li3Ag3P2S8", "space_group": "P1", "property": "band gap", "method": {"name": "HSE06, without phonons or spin–orbit coupling, but for the values that name the coupling", "program": "dft", "known_error": "In our tests on 80 compounds of Cu or Ag, HSE06 missed the measured gap by 0.35 eV on average, and was usually too narrow."}, "values": {"band_gap_eV": 3.31, "gap_type": "direct", "valence_top_at": "Γ", "conduction_bottom_at": "Γ", "least_direct_gap_eV": 3.31, "band_gap_with_spin_orbit_eV": 3.3}, "structure": {"cell": {"a": 6.412, "b": 6.635, "c": 7.706, "alpha": 89.82, "beta": 89.88, "gamma": 89.76}, "sites": [["Li", "1a", 0, 0, 0], ["Li", "1a", 0.0028, 0.9939, 0.4897], ["Li", "1a", 0.5059, 0.6223, 0.5012], ["Ag", "1a", 0.5, 0.1545, 0.2443], ["Ag", "1a", 0.5162, 0.6159, 0.9873], ["Ag", "1a", 0.989, 0.4504, 0.7387], ["P", "1a", -0.0012, 0.4931, 0.247], ["P", "1a", 0.4929, 0.1185, 0.7418], ["S", "1a", 0.3178, 0.5007, 0.2548], ["S", "1a", 0.3797, 0.9804, 0.9618], ["S", "1a", 0.3827, 0.9696, 0.527], ["S", "1a", 0.3876, 0.4108, 0.735], ["S", "1a", 0.8131, 0.1043, 0.7438], ["S", "1a", 0.882, 0.6424, 0.4602], ["S", "1a", 0.8946, 0.2008, 0.246], ["S", "1a", 0.9026, 0.6414, 0.0253]], "relaxed_in": "r²SCAN", "starting_structure": "a guess, made by putting other elements into another crystal's structure, and relaxing or resizing it with learned potentials"}, "ground_state": {"method": "r²SCAN", "program": "dft", "energy_above_hull_meV_per_atom": 1, "band_gap_eV": 2.56, "magnetic_order": "none"}, "notes_on_the_results": {"notes": ["The gap with spin–orbit coupling is HSE06's, less the 0.01 eV that the coupling takes from the gap in r²SCAN on this structure."]}, "run_times": {"this_property": ["HSE06 single point with band energies (16 atoms, 36 k-points, bands at 9 k-points): 61 s on 16 vCPUs (Intel Xeon).", "r²SCAN+SOC single point with band energies (16 atoms, 36 k-points, with a search for the band edges over many further k-points): 1.9 min on 16 vCPUs (Intel Xeon).", "Together these used 46 vCPU-minutes.", "Of these, the runs added for a study of the band edges with spin–orbit coupling (methods run: r²SCAN+SOC) used 30 vCPU-minutes.", "A calculation may also rest on runs that weren't added for it."]}}